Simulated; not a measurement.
{"reaction": "AlF3 + H → AlF2 + HF", "what": "Abstraction in the gas: H takes F from Al.", "about": "One reaction of two uncharged molecules in the gas. The first is a precursor for atomic layer or chemical vapour deposition, a fragment of one or the product of its earlier exchanges, and the other a co-reactant, etchant, by-product or radical that it may meet. Such reactions run where doses overlap, and are only analogues of those on a surface. The reaction was listed by rule, so the same pair may react faster in another way, and its molecules may never have been made. Each is taken as a monomer, though some, such as BH3 and many of Al's, dimerise. Formulas show which atoms are joined, and no multiple bonds.", "method": {"program": "PySCF 2.15.1, in Gaussian basis sets with density fitting. Elements beyond Kr have scalar-relativistic core potentials, and lighter ones no relativity.", "search": "The learned potential OrbMol-v2 searched each molecule's shapes, conformers and spins. It sought the path from random guesses with the bonds half made, and by drawing the free molecules together, and followed each saddle down on both sides. Isomers of one complex are taken to interconvert freely.", "structures": "The lowest few forms of each molecule and the lowest path's saddles were relaxed in ωB97X-D3(BJ), in def2-TZVP with def2-SVP on C and H. So were that path's intermediates, and the reactants' complex and the deepest one where the potential binds them by over 34 kJ/mol, in one whole spin. That functional also gave the harmonic vibrations (by finite differences), the dipoles, the Mayer bond orders and the Hirshfeld charges, whose free atoms are spherical, spin-restricted Hartree–Fock ones.", "energies": "Single points on those structures in def2-TZVPD, with no counterpoise correction. ωB97M-V is the main method, and each molecule has the spin that is lowest in it. Open shells are unrestricted, and so is a singlet saddle, pair's complex or molecule with a partly filled d shell, where ωB97X-D3(BJ) finds that lower. Those states were tested for stability only in that functional, from which the others start. The d⁰ molecules of Cr, Ru and Os were tested too, unless a doubt says otherwise, but are taken as open shells only where all four functionals prefer that by 8 kJ/mol or more, since exact exchange favours it. Other singlet molecules are restricted and untested. r²SCAN has no exact exchange, and usually puts barriers too low. Spin–orbit coupling is left out, but for the levels of free O, OH and halogen atoms, which are from separate first-order PBE0 runs in our DFT code.", "CCSD(T)": "On restricted Hartree–Fock orbitals with a frozen core, in def2-TZVPP, plus MP2's change on going to def2-QZVPP. It isn't extrapolated to a complete basis. Transition metals' outer s and p shells, and the d shells of Ga to Br and In to I, are correlated in these valence bases with no counterpoise correction, which overbinds their saddles and complexes (by up to 26 kJ/mol, or 39%, in a few tests in MP2).", "thermal_terms": "Ideal gases at 1 bar, of rigid rotors with unscaled harmonic vibrations, each in one conformer. The entropy of modes under about 100 cm⁻¹ is damped by Grimme's formula. All the methods share these terms.", "rates": "Transition-state theory from the free reactants over each saddle, with Eckart's tunnelling. That is in series with their meeting, as hard spheres 5 Å across, and with the products' parting, by detailed balance with such a meeting (or for a single product, with its falling apart at kT/h). They're forward rates, in the limit of high pressure, with any complex in a steady state. An error of 10 kJ/mol changes one eightfold at 300 °C. The shared entropies' error can be tenfold too, and isn't in the spread."}, "known_errors": ["Against measurements on small molecules, ωB97M-V missed three of our five marks. Its reaction enthalpies are off by 7 kJ/mol on average (8%) in 27 cases with no transition metal, which passed, and by 20 (24%) in 14 with one, which missed. Its 16 rates of abstraction are off threefold on average, which passed. Its 12 other rates are off twentyfold, and their changes between like cases by 106%, which missed. The worst are its only two of transition metals: Ti(NMe2)4 with NH3 is ten million times too slow, for no known reason, and Fe(CO)4 with H2, which changes spin, 20,000 times too fast. Its 20 activation energies are off by 7 kJ/mol (42%), which missed. In that order CCSD(T), which lacks that Ti case, is off by 6%, 16%, elevenfold, eightfold and 21%. Four more cases have no calculated rate. Nearly all the rates are of silanes and germanes, and none is of Mo, W, Ru, Rh or Ir, nor of an exchange between centres, a silylation, an addition to an oxo or a transfer of O.", "In 47 random cases with a rate, most of them small, a separate search from other random starts gave one over ten times higher in 1 (2%), by 300,000 times, and over ten times lower in 2.", "DFT refines only the potential's lowest saddle for a stage, unless that fails. "], "molecules": {"AlF3": {"spin": "singlet", "reacting_bonds": ["Al–F 1.64 Å, order 1.15"], "charges_e": ["Al +0.86"], "dipole_D": 0.0, "symmetry_number": 6}, "H": {"spin": "doublet", "dipole_D": 0.0, "symmetry_number": 1}, "AlF2": {"spin": "doublet", "charges_e": ["Al +0.60"], "dipole_D": 1.82, "symmetry_number": 2}, "HF": {"spin": "singlet", "reacting_bonds": ["H–F 0.93 Å, order 0.97"], "dipole_D": 1.9, "symmetry_number": 1}}, "reaction_enthalpy_at_298_K_kJ_mol": {"ωB97M-V": 85.9, "PW6B95-D3(BJ)": 75.1, "PBE0-D3(BJ)": 70.4, "r²SCAN-D4": 77.2, "CCSD(T)": 83.4, "range": "15.5 kJ/mol, 20% of their mean size", "signs": "agree"}, "of_which_zero_point_kJ_mol": 15.4, "reaction_entropy_at_298_K_J_mol_K": 46.9, "ωB97M-V_reaction_free_energy_at_1_bar_kJ_mol": {"100 °C": 68.4, "200 °C": 64.1, "300 °C": 59.9, "400 °C": 56.0}, "paths": [{"whole_spin": "doublet", "tries": 240, "path": "The lowest found. A lower one may exist.", "stages": [{"saddle_between": "the reactants' complex and the products' complex, by descents in DFT", "imaginary_mode_cm-1": "804i", "enthalpy_over_the_free_reactants_at_298_K_kJ_mol": {"ωB97M-V": 78.6, "PW6B95-D3(BJ)": 70.1, "PBE0-D3(BJ)": 60.6, "r²SCAN-D4": 51.2, "CCSD(T)": 82.3, "range": "31.1 kJ/mol, 45% of their mean size", "signs": "agree"}, "of_which_zero_point_kJ_mol": 10.1, "entropy_at_298_K_J_mol_K": -84.1, "parting": ["Al–F 1.87 Å, order 0.54"], "forming": ["H–F 1.11 Å, order 0.52"], "other_bonds_between_the_two": ["Al–H 1.88 Å, order 0.49"], "charge_on_the_first_reactants_atoms_e": -0.12, "spin_on_them": 0.76, "structure_Å": "Al 0.00 0.00 0.00; F -0.01 1.38 1.26; F -0.03 -1.47 0.75; F -1.02 0.33 -1.25; H 0.99 1.40 0.78"}], "lowest_complexes_found": [{"what": "the products' complex", "enthalpy_over_the_free_reactants_at_298_K_kJ_mol": {"ωB97M-V": 47.7, "PW6B95-D3(BJ)": 35.9, "PBE0-D3(BJ)": 31.7, "r²SCAN-D4": 31.8, "range": "16.0 kJ/mol, 44% of their mean size", "signs": "agree"}, "entropy_at_298_K_J_mol_K": -66.9, "parting": ["Al–F 2.12 Å, order 0.31"], "forming": ["H–F 0.95 Å, order 0.88"], "charge_on_the_first_reactants_atoms_e": -0.24, "spin_on_them": 0.99}]}], "rates": {"°C": [100, 200, 300, 400], "log10_rate_constant_cm3_per_molecule_and_s": {"ωB97M-V": [-21.8, -19.3, -17.7, -16.5], "PW6B95-D3(BJ)": [-20.6, -18.4, -16.9, -15.9], "PBE0-D3(BJ)": [-19.3, -17.3, -16.1, -15.2], "r²SCAN-D4": [-18.1, -16.3, -15.2, -14.4], "CCSD(T)": [-22.2, -19.7, -18.0, -16.8], "range": [4.1, 3.4, 2.8, 2.4]}, "ωB97M-V_log10_chance_per_collision": [-13.2, -10.7, -9.1, -8.0], "ωB97M-V_limited_at_300_°C_by": "a saddle", "ωB97M-V_tunnelling_factor_at_the_highest_saddle": [1.0, 1.0, 1.0, 1.0]}, "run_times": ["search over shapes, conformers and spins, with the learned potential OrbMol-v2, 3 runs (2 to 4 atoms): 12 to 14 s each on 4 vCPUs (AMD EPYC).", "ωB97X-D3(BJ) relaxations and vibrations, and single points in four functionals, in PySCF, 4 runs (1 to 4 atoms): 3 to 55 s each on 4 vCPUs (AMD EPYC).", "search for a reaction's path, with the learned potential OrbMol-v2, 2 runs (5 atoms): 97 to 173 s each on 16 vCPUs (AMD EPYC, Intel Xeon).", "ωB97X-D3(BJ) saddle search and vibrations, and single points in four functionals, in PySCF (5 atoms): 392 s on 4 vCPUs (AMD EPYC).", "ωB97X-D3(BJ) relaxation of a complex, its vibrations, and single points in four functionals, in PySCF (5 atoms): 166 s on 4 vCPUs (AMD EPYC).", "CCSD(T) in a triple-zeta basis, and MP2 in that and a quadruple-zeta one, in PySCF (5 atoms): 152 s on 8 vCPUs (AMD EPYC).", "CCSD(T) in a triple-zeta basis, and MP2 in that and a quadruple-zeta one, in PySCF, 4 runs (1 to 4 atoms): 2 to 179 s each on 4 vCPUs (AMD EPYC)."]}